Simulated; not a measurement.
{"material": "amorphous Al₆₃Si₂₈Y₉ oxide", "family": "silicate, aluminate and oxynitride glasses", "design": {"Al": 63, "Mg": 0, "Sr": 0, "La": 0, "Y": 9, "Sc": 0, "Ta": 0, "Ti": 0, "nitrogen": 0}, "nominal_atomic_percent": {"Al": 23.86, "Si": 10.61, "Y": 3.41, "O": 62.12}, "method": "One small cell of this glass, which a learned potential quenched from the melt. r²SCAN in the DFT code relaxed the atoms without spin, in a cell whose volume the potential had set, and HSE06 was run on the result. A gap lies between a cell's highest filled and lowest empty levels at Γ, so tail and defect states count. The formation energy is from the elements' crystals and O₂ and N₂ molecules, with no correction. The quench is many orders of magnitude faster than any real melt's, and the glass has no hydrogen or pores, so a deposited film may be denser or lighter. This composition may crystallise or unmix when it is really melted.", "check_against_measurements": "None of these values has been checked against measurements.", "atoms_in_the_cell": {"Al": 19, "O": 49, "Si": 8, "Y": 3}, "shows_crystalline_order": false, "formation_energy_ev_per_atom": -3.118, "r2scan_gap_ev": 4.164, "hse06_gap_ev": 5.244, "relaxation": {"converged": true, "steps": 5, "energy_change_ev": -0.069, "largest_force_left_ev_per_angstrom": 0.072}, "structure_from_the_learned_potential": {"cubic_cell_side_angstrom": 9.98, "positions_angstrom": {"Al": [[3.047, 2.08, 7.928], [5.554, 3.734, 7.048], [8.23, 0.416, 7.158], [5.634, 8.402, 4.118], [2.722, 6.017, 0.527], [9.419, 2.751, 1.858], [6.024, 5.724, 9.438], [7.905, 3.158, 9.161], [0.298, 1.216, 9.075], [3.539, 4.119, 2.999], [2.409, 1.961, 0.917], [8.471, 8.644, 2.85], [7.651, 5.248, 5.458], [4.638, 6.162, 5.278], [4.748, 7.992, 9.214], [6.822, 7.954, 6.895], [8.344, 2.435, 4.752], [2.7, 4.756, 6.311], [6.218, 5.614, 2.568]], "O": [[5.932, 5.075, 5.962], [6.126, 2.215, 6.424], [9.292, 4.104, 8.93], [0.581, 2.055, 0.701], [8.362, 3.751, 5.798], [7.122, 2.401, 3.543], [5.383, 7.776, 5.828], [5.55, 1.374, 1.667], [5.384, 3.954, 2.417], [3.786, 3.56, 7.141], [1.712, 5.102, 9.497], [2.919, 2.542, 2.515], [7.663, 5.415, 3.651], [5.105, 0.253, 4.784], [1.771, 0.712, 4.85], [5.225, 6.579, 3.623], [8.135, 6.721, 6.292], [5.118, 9.033, 2.515], [3.272, 6.428, 6.423], [0.668, 9.522, 9.477], [0.026, 9.366, 3.429], [9.523, 4.429, 2.059], [3.117, 8.617, 8.838], [6.409, 4.104, 8.624], [6.777, 5.832, 0.98], [2.597, 0.164, 1.176], [7.679, 2.785, 1.014], [8.529, 1.522, 8.525], [9.945, 6.53, 8.189], [2.019, 7.624, 0.982], [0.703, 8.054, 6.099], [5.583, 9.294, 9.945], [1.15, 4.507, 6.981], [8.558, 8.709, 7.512], [3.087, 8.393, 4.213], [0.29, 5.787, 4.189], [6.541, 9.81, 6.956], [3.505, 4.642, 4.681], [4.341, 6.335, 9.836], [9.002, 0.919, 5.575], [9.234, 7.129, 2.292], [7.641, 9.631, 1.652], [9.698, 2.019, 3.514], [2.804, 5.453, 2.171], [7.371, 8.461, 4.153], [3.964, 0.732, 7.076], [3.4, 2.358, 9.588], [6.11, 7.159, 8.331], [1.393, 1.588, 7.812]], "Si": [[6.059, 9.768, 1.406], [5.381, 0.789, 6.281], [0.252, 0.664, 4.388], [9.202, 5.66, 3.006], [0.54, 4.997, 8.399], [2.055, 9.003, 0.095], [9.497, 7.464, 6.979], [6.414, 2.64, 2.145]], "Y": [[3.443, 0.435, 3.319], [1.596, 7.225, 3.247], [2.746, 8.687, 6.372]]}}, "structure_relaxed_by_dft": {"cubic_cell_side_angstrom": 9.98, "positions_angstrom": {"Al": [[3.049, 2.09, 7.953], [5.549, 3.737, 7.045], [8.215, 0.425, 7.145], [5.653, 8.396, 4.116], [2.71, 6.015, 0.534], [9.442, 2.758, 1.839], [6.021, 5.732, 9.451], [7.904, 3.169, 9.16], [0.299, 1.212, 9.079], [3.523, 4.118, 3.001], [2.431, 1.972, 0.927], [8.473, 8.632, 2.82], [7.658, 5.236, 5.451], [4.634, 6.161, 5.28], [4.73, 7.988, 9.232], [6.819, 7.948, 6.892], [8.361, 2.455, 4.737], [2.686, 4.751, 6.31], [6.221, 5.606, 2.571]], "O": [[5.94, 5.072, 5.961], [6.143, 2.214, 6.444], [9.286, 4.116, 8.936], [0.597, 2.058, 0.687], [8.401, 3.756, 5.799], [7.13, 2.409, 3.541], [5.39, 7.776, 5.818], [5.544, 1.373, 1.669], [5.387, 3.95, 2.411], [3.787, 3.565, 7.15], [1.71, 5.091, 9.499], [2.906, 2.536, 2.537], [7.673, 5.401, 3.644], [5.13, 0.272, 4.785], [1.753, 0.711, 4.861], [5.237, 6.567, 3.632], [8.129, 6.712, 6.294], [5.127, 9.011, 2.511], [3.274, 6.42, 6.434], [0.662, 9.52, 9.49], [0.024, 9.351, 3.421], [9.549, 4.431, 2.042], [3.107, 8.626, 8.835], [6.407, 4.109, 8.626], [6.781, 5.847, 0.987], [2.593, 0.17, 1.184], [7.686, 2.793, 1.014], [8.535, 1.528, 8.512], [9.965, 6.541, 8.174], [2.017, 7.625, 0.98], [0.686, 8.035, 6.048], [5.558, 9.301, 9.948], [1.145, 4.495, 6.992], [8.56, 8.715, 7.482], [3.081, 8.392, 4.247], [0.302, 5.772, 4.182], [6.534, 9.809, 6.961], [3.504, 4.635, 4.685], [4.337, 6.331, 9.848], [8.982, 0.923, 5.558], [9.244, 7.114, 2.29], [7.634, 9.635, 1.644], [9.7, 2.015, 3.502], [2.792, 5.453, 2.178], [7.384, 8.448, 4.131], [3.965, 0.749, 7.078], [3.412, 2.387, 9.602], [6.102, 7.17, 8.343], [1.407, 1.574, 7.833]], "Si": [[6.051, 9.769, 1.405], [5.377, 0.798, 6.288], [0.246, 0.654, 4.375], [9.207, 5.648, 3.0], [0.544, 5.004, 8.401], [2.052, 9.002, 0.104], [9.493, 7.46, 6.959], [6.416, 2.639, 2.146]], "Y": [[3.451, 0.412, 3.334], [1.553, 7.253, 3.246], [2.699, 8.687, 6.391]]}}, "run_times": ["a learned potential's quench at 7 K/ps in LAMMPS, 4 melts to a run, 4 runs (399 to 401 atoms): 4,244 to 5,227 s each on 4 vCPUs (AMD EPYC).", "a learned potential's quench of 6 small cells in LAMMPS (79 atoms): 235 s on 4 vCPUs (AMD EPYC).", "r²SCAN relaxation, 6 runs (79 to 82 atoms): 13 to 37 s each on 16 vCPUs (AMD EPYC, Intel Xeon).", "r²SCAN single point, 6 runs (79 to 82 atoms): 8 to 15 s each on 16 vCPUs (AMD EPYC, Intel Xeon).", "HSE06 single point, 6 runs (79 to 82 atoms): 13 to 24 s each on 16 vCPUs (AMD EPYC, Intel Xeon)."]}